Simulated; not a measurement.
{"formula": "Ca2MnSe3", "space_group": "Pnma", "property": "effective masses", "method": {"name": "r²SCAN without spin–orbit coupling or phonons, as the bare bands' conductivity masses, averaged over each edge's carriers at 300 K", "program": "The DFT code and BoltzTraP2 26.3.1", "known_error": "We have no test on magnets, whose masses depend strongly on the functional."}, "notes": ["A carrier's mass is the harmonic mean over directions.", "The distance to the next band is the least at one k-point, among the states within 0.1 eV of the edge.", "The masses are averaged over magnetic domains.", "The moments are held in their order, which a real crystal may have lost at 300 K. Another order, even of nearly the same energy, can halve or double a heavy mass.", "The remaining notes are on the crystal's structure and ground state.", "r²SCAN can choose the wrong magnetic order, or give one to a crystal that really has none."], "caution": "The crystal's structure or ground state is in some doubt; see the notes after the results.", "values": {"electron_mass_mₑ": 0.8, "electron_masses_by_direction_mₑ": {"along b": 0.54, "along a": 0.89, "along c": 1.3}, "electron_density_of_states_mass_mₑ": 0.78, "effective_density_of_conduction_states_at_300_K_per_cm3": 1.7e+19, "distance_to_the_next_conduction_band_of_its_spin_eV": 0.01, "hole_mass_mₑ": 2.3, "hole_masses_by_direction_mₑ": {"along c": 1.4, "along a": 2.4, "along b": 4.8}, "hole_density_of_states_mass_mₑ": 1.9, "effective_density_of_valence_states_at_300_K_per_cm3": 6.8e+19, "distance_to_the_next_valence_band_of_its_spin_eV": 0.0}, "structure": {"cell": {"a": 8.672, "b": 4.083, "c": 16.759}, "sites": [["Ca", "4c", 0.0956, 0.25, 0.2198], ["Ca", "4c", 0.2145, 0.25, 0.9537], ["Mn", "4c", 0.1049, 0.25, 0.6263], ["Se", "4c", 0.0505, 0.25, 0.4022], ["Se", "4c", 0.1642, 0.25, 0.773], ["Se", "4c", 0.3715, 0.25, 0.5716]], "relaxed_in": "r²SCAN", "starting_structure": "a guess, made by putting other elements into another crystal's structure, and relaxing or resizing it with learned potentials"}, "ground_state": {"method": "r²SCAN", "program": "dft", "energy_above_hull_meV_per_atom": 96, "magnetic_order": "antiferromagnetic"}, "notes_on_the_results": {"notes": ["The magnetic cell is twice as large as the crystal's primitive cell. That folds the bands, so the next band can be the same one, brought from another wavevector.", "The remaining notes are on the crystal's structure and ground state.", "Without a U, the gap in r²SCAN of a compound with moments on an open d shell can be several times too narrow."]}, "run_times": {"this_property": ["r²SCAN single point with band energies, 9 runs (48 atoms, 48 k-points, spin-polarised): from 89 s (bands at 20 k-points) to 13 min (bands at 129 k-points) on 16 vCPUs, summing to 62 min.", "BoltzTraP2, band interpolation and Boltzmann transport (48 atoms, 32 bands, 476 irreducible k-points): 10 s on 4 vCPUs (AMD EPYC).", "Together these used 16 vCPU-hours."]}}